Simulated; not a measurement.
{"property": "how strain changes a point defect's energies", "host": "wurtzite AlN", "formula": "AlN", "defect": "B on a site of Al paired with Y on a site of Al", "symbol": "B_Al–Y_Al", "method": "Plane-wave PAW DFT, in a supercell of 300 sites with one k-point at Γ, Gaussian smearing of 0.01 eV and no symmetry, at 0 K and without vibrations, dispersion or spin–orbit coupling. Each charge starts from its own lowest site, structure and spin, which a search of many sites, rebonded shapes and random moves had found in r²SCAN and HSE06, without strain and with an older build. HSE06 relaxed the atoms to 0.005 eV/Å without strain, and to 0.01 at each strain of the series. DD-r²SCAN and r²SCAN each moved the atoms again, without strain. Each method has its own lattice and elastic constants, and its cutoff's middle is 510 eV in HSE06, 570 eV in DD-r²SCAN and 570 eV in r²SCAN. DD-r²SCAN is a dielectric-dependent global hybrid on r²SCAN, whose 23.6% of exact exchange is the inverse of r²SCAN's optical permittivity. G₀W₀ gives only the slope of the host's gap, on r²SCAN's orbitals and lattice and among 6×6×2 k-points, and warned that its gap or screening isn't converged. Each relaxed cell was searched for lower electronic states, with an open shell's net spin held. A strained one starts from the unstrained structure and magnetic order, so another form may come lower under strain. Dipoles come from the stress less the perfect supercell's, averaged over the defect's own symmetry. Charged formation energies have Kumagai and Oba's correction, with r²SCAN's static permittivity and its slope in the strain. Their dipoles take the band edge's own slope, in place of the program's estimated offset.", "known_error": "Against measurements, and as a share of their mean size, HSE06 missed the volumes of 12 dopants in Si, Ge, GaAs and diamond by 20% on average, the pressure shifts of 16 levels in Si, Ge, GaAs and InP by 19%, and the traceless dipoles of 6 defects in Si and diamond by 26%, with every clear sign right. Most of those levels' shifts are largely the band's own. No other host was checked, and so no oxide or nitride.", "definitions": "Strain and stress are positive in tension. The conventional cell's a lies along x and its b in the plane of x and y, and tensors are listed as xx, yy, zz, yz, xz and xy. The elastic dipole is minus the formation energy's slope in the strain, with the atoms' chemical potentials fixed. The relaxation volume is that energy's slope in the pressure, where 1 Å³ is 6.24 meV/GPa. It's the crystal's change of volume at a fixed number of sites. An atom's listed neighbours are only its nearest, and may leave out bonds that are over about a tenth longer. A charged defect's values depend on where its electrons go, and have the Fermi level tied to the valence band's top unless they name the conduction band. Where a strain splits either edge, dipoles and slopes take its mean, while the series takes the highest valence state and the lowest conduction one. Under biaxial strain the crystal is a film on the named plane with a free face, and under uniaxial stress a bar along the named direction with free sides, both by linear elasticity. Slopes are for the printed orientation under each equivalent plane or direction. The series takes at each sign the one that lowers the energy most, as if the defect could turn. Each charge is oriented and turned by itself, so the difference of two charges' printed slopes needn't be a level's. The values hold only for the printed form and its copies under the host's symmetry. Any form on an unlike site or along an unlike bond (basal instead of along c, or the reverse) wasn't strained, though it can lie close in energy and have slopes of the other sign.", "notes": ["At a biaxial strain of -2% in HSE06, the charge 0 may have changed its form, as an atom moved 0.45 Å and its energy is 66 meV lower than the stresses account for."], "host_crystal": {"space_group": "P6_3mc", "a_b_c_Å": {"HSE06": [3.105, 3.105, 4.968], "DD-r²SCAN": [3.094, 3.094, 4.951], "r²SCAN": [3.107, 3.107, 4.979]}, "volume_per_atom_Å3": {"HSE06": 10.37, "DD-r²SCAN": 10.26, "r²SCAN": 10.41}, "bulk_modulus_GPa": {"HSE06": 212, "DD-r²SCAN": 220, "r²SCAN": 210}, "elastic_constants_in_HSE06_GPa": {"C11": 406, "C12": 140, "C13": 110, "C33": 381, "C44": 123, "C66": 133}, "band_gap_eV": {"HSE06": 5.62, "DD-r²SCAN": 6.79, "r²SCAN": 4.91}, "gap_under_pressure_meV_per_GPa": {"HSE06": 43.7, "DD-r²SCAN": 43.8, "r²SCAN": 42.1, "G₀W₀": 47.5}, "dipole_to_add_per_unit_charge_for_the_conduction_band_in_HSE06_eV": [12.2, 12.2, 4.4, 0.0, 0.0, 0.0]}, "states": [{"charge": 1, "net_spin_μB": 1, "structure_in_HSE06": {"point_group_within_0.04_Å": "m", "in_words": "One B has 3 N at 1.46 to 1.52 Å, and lies 0.65 Å from a site of Al, which in the perfect crystal has 4 neighbours at a mean 1.89 Å. One Y has 4 N at 2.15 to 2.22 Å and 2 Al at 3.09 Å, and lies 0.20 Å from a site of Al, which in the perfect crystal has 4 neighbours at a mean 1.89 Å. The host's other largest moves are N by 0.52 Å. The largest moments, in μB, are 0.70 on N.", "nearest_atoms_Å": ["B 1.00 -0.58 -1.09", "Y -1.00 0.58 1.09", "N 0.81 -0.47 0.35", "N 1.90 0.46 -1.76", "N 0.55 -1.87 -1.76", "N -2.86 -0.38 0.60", "N -1.10 2.67 0.60", "N -1.09 0.63 3.30", "N -1.35 0.78 -1.82", "Al -2.80 -0.32 -1.25", "Al -1.12 2.59 -1.25"]}, "Bader_charges_and_volumes_in_HSE06": "B +2.23 e and 2.0 Å³; Y +2.02 e and 12.8 Å³; the perfect host's Al +2.48 e and 3.7 Å³; the perfect host's N -2.48 e and 17.0 Å³", "elastic_dipole_eV": {"HSE06": [13.5, 6.9, 12.1, -1.0, 1.8, -5.7], "DD-r²SCAN": [14.4, 7.5, 12.7, -1.0, 1.8, -5.9], "r²SCAN": [13.6, 7.1, 12.1, -1.0, 1.7, -5.6]}, "relaxation_volume_Å3": {"HSE06": 8.2, "DD-r²SCAN": 8.4, "r²SCAN": 8.4}, "relaxation_volume_with_the_Fermi_level_at_the_conduction_band_Å3": {"HSE06": 15.2, "DD-r²SCAN": 15.5, "r²SCAN": 15.1}, "slopes_of_the_formation_energy": {"meV_per_%_of_biaxial_strain": {"(0 0 1)": {"HSE06": -135, "DD-r²SCAN": -147, "r²SCAN": -140}}, "meV_per_%_of_strain_under_uniaxial_stress": {"[1 0 0], [0 1 0]": {"HSE06": -90, "DD-r²SCAN": -97, "r²SCAN": -92}, "[1 1 0]": {"HSE06": 37, "DD-r²SCAN": 36, "r²SCAN": 34}}}}, {"charge": 0, "net_spin_μB": 0, "structure_in_HSE06": {"point_group_within_0.1_Å": "m", "in_words": "One B has 3 N at 1.47 to 1.54 Å, and lies 0.57 Å from a site of Al, which in the perfect crystal has 4 neighbours at a mean 1.89 Å. One Y has 4 N at 2.15 to 2.28 Å, 1 N at 2.66 Å and 2 Al at 2.96 Å, and lies 0.33 Å from a site of Al, which in the perfect crystal has 4 neighbours at a mean 1.89 Å. The host's other largest moves are N by 0.55 Å.", "nearest_atoms_Å": ["B 0.97 -0.56 -1.03", "Y -0.97 0.56 1.03", "N 0.88 -0.51 0.44", "N 1.94 0.44 -1.68", "N 0.59 -1.90 -1.68", "N -2.85 -0.41 0.66", "N -1.07 2.68 0.66", "N -1.05 0.61 3.31", "N -1.19 0.69 -1.62", "Al -2.72 -0.28 -1.21", "Al -1.11 2.49 -1.21"]}, "Bader_charges_and_volumes_in_HSE06": "B +2.23 e and 2.0 Å³; Y +2.03 e and 12.6 Å³", "elastic_dipole_eV": {"HSE06": [16.0, 8.5, -0.7, -1.1, 1.9, -6.5], "DD-r²SCAN": [17.2, 9.3, -0.3, -1.1, 1.9, -6.9], "r²SCAN": [16.3, 8.8, -0.3, -1.1, 1.9, -6.5]}, "relaxation_volume_Å3": {"HSE06": 5.6, "DD-r²SCAN": 5.9, "r²SCAN": 5.9}, "slopes_of_the_formation_energy": {"meV_per_%_of_biaxial_strain": {"(0 0 1)": {"HSE06": -249, "DD-r²SCAN": -267, "r²SCAN": -252}}, "meV_per_%_of_strain_under_uniaxial_stress": {"[1 0 0], [0 1 0]": {"HSE06": -137, "DD-r²SCAN": -146, "r²SCAN": -139}, "[1 1 0]": {"HSE06": 9, "DD-r²SCAN": 7, "r²SCAN": 7}}}}, {"charge": -1, "net_spin_μB": 1, "structure_in_HSE06": {"point_group_within_0.04_Å": "m", "in_words": "One B lies between the sites, with 3 N at 1.52 to 1.59 Å. One Y has 3 N at 2.16 to 2.17 Å, 1 N at 2.33 Å, 1 N at 2.61 Å and 2 Al at 2.93 Å, and lies 0.40 Å from a site of Al, which in the perfect crystal has 4 neighbours at a mean 1.89 Å. A site of Al, which in the perfect crystal has 4 neighbours at a mean 1.89 Å, is empty, with 3 N at 1.73 to 1.75 Å and 1 N at 2.10 Å from its middle. The host's other largest moves are N by 0.50 Å, N by 0.31 Å and N by 0.31 Å. The largest moments, in μB, are 0.30 on B.", "nearest_atoms_Å": ["B 0.97 -0.56 -0.57", "Y -1.22 0.70 1.33", "N 0.63 -0.36 0.90", "N 1.73 0.62 -1.31", "N 0.32 -1.80 -1.31", "N -1.52 0.88 -1.25", "N -3.12 -0.28 1.04", "N -1.31 2.84 1.04", "N -1.29 0.75 3.66", "Al -2.99 -0.14 -0.84", "Al -1.37 2.66 -0.84"]}, "Bader_charges_and_volumes_in_HSE06": "B +1.66 e and 4.0 Å³; Y +2.03 e and 12.7 Å³", "elastic_dipole_eV": {"HSE06": [24.5, 15.2, -3.0, -1.6, 2.8, -8.0], "DD-r²SCAN": [25.9, 16.2, -2.7, -1.7, 2.9, -8.4], "r²SCAN": [24.7, 15.4, -2.8, -1.6, 2.7, -8.0]}, "relaxation_volume_Å3": {"HSE06": 8.5, "DD-r²SCAN": 8.8, "r²SCAN": 8.7}, "relaxation_volume_with_the_Fermi_level_at_the_conduction_band_Å3": {"HSE06": 1.5, "DD-r²SCAN": 1.8, "r²SCAN": 2.0}, "slopes_of_the_formation_energy": {"meV_per_%_of_biaxial_strain": {"(0 0 1)": {"HSE06": -415, "DD-r²SCAN": -436, "r²SCAN": -416}}, "meV_per_%_of_strain_under_uniaxial_stress": {"[1 0 0], [0 1 0]": {"HSE06": -207, "DD-r²SCAN": -218, "r²SCAN": -208}, "[1 1 0]": {"HSE06": -28, "DD-r²SCAN": -31, "r²SCAN": -29}}}}], "levels": [{"transition": "(+1/0)", "above_the_valence_band_eV": {"HSE06": 0.89, "DD-r²SCAN": 1.44, "r²SCAN": 0.41}, "growth_of_its_distance_from_the_valence_band_meV_per_GPa": {"HSE06": -17, "DD-r²SCAN": -16, "r²SCAN": -16}, "growth_of_its_distance_from_the_conduction_band_meV_per_GPa": {"HSE06": 60, "DD-r²SCAN": 60, "r²SCAN": 58}}, {"transition": "(0/-1)", "above_the_valence_band_eV": {"HSE06": 5.49, "DD-r²SCAN": 6.02, "r²SCAN": 4.84}, "growth_of_its_distance_from_the_valence_band_meV_per_GPa": {"HSE06": 18, "DD-r²SCAN": 18, "r²SCAN": 18}, "growth_of_its_distance_from_the_conduction_band_meV_per_GPa": {"HSE06": 25, "DD-r²SCAN": 26, "r²SCAN": 24}}], "agreement_of_the_methods": "Each of the defect's volumes and slopes has 3 methods. Of the 18 that aren't close to zero, they agree on every sign, and their range is a median 6% of the largest size. They agree on the order of the charges' volumes.", "series_in_HSE06": {"hydrostatic_pressure": {"volume_change_%": [-1.5, 0.0, 1.5], "pressure_GPa": [3.27, 0.0, -3.08], "band_gap_eV": [5.761, 5.623, 5.485], "charge_+1": {"change_in_formation_energy_meV": [164, 0, -162], "the_same_at_the_conduction_band_meV": [303, 0, -300], "mean_distance_from_B_to_its_3_nearest_N_Å": [1.497, 1.502, 1.508], "mean_distance_from_Y_to_its_4_nearest_N_Å": [2.172, 2.181, 2.191]}, "charge_0": {"change_in_formation_energy_meV": [110, 0, -112], "mean_distance_from_B_to_its_3_nearest_N_Å": [1.516, 1.519, 1.522], "mean_distance_from_Y_to_its_4_nearest_N_Å": [2.187, 2.198, 2.209]}, "charge_-1": {"change_in_formation_energy_meV": [169, 0, -169], "mean_distance_from_B_to_its_3_nearest_N_Å": [1.558, 1.565, 1.572], "mean_distance_from_Y_to_its_4_nearest_N_Å": [2.196, 2.206, 2.216]}, "(+1/0)_above_the_valence_band_eV": [0.835, 0.89, 0.94], "(0/-1)_above_the_valence_band_eV": [5.546, 5.487, 5.43]}, "biaxial_strain_on_(0 0 1)": {"strain_%": [-2.0, -1.0, 0.0, 1.0, 2.0], "stress_GPa": [-10.51, -5.05, 0.0, 4.65, 8.92], "volume_change_per_unit_strain": 1.42, "band_gap_eV": [6.014, 5.84, 5.623, 5.405, 5.189], "rise_of_the_valence_top_beyond_its_mean_slope_meV": [28, -2, 0, -4, -15], "charge_+1": {"change_in_formation_energy_meV": [248, 121, 0, -147, -318], "the_same_at_the_conduction_band_meV": [640, 338, 0, -365, -751], "mean_distance_from_B_to_its_3_nearest_N_Å": [1.493, 1.498, 1.502, 1.507, 1.511], "mean_distance_from_Y_to_its_4_nearest_N_Å": [2.159, 2.17, 2.181, 2.193, 2.206]}, "charge_0": {"change_in_formation_energy_meV": [296, 233, 0, -260, -534], "mean_distance_from_B_to_its_3_nearest_N_Å": [1.608, 1.523, 1.519, 1.519, 1.521], "mean_distance_from_Y_to_its_4_nearest_N_Å": [2.153, 2.181, 2.198, 2.214, 2.229]}, "charge_-1": {"change_in_formation_energy_meV": [772, 412, 0, -415, -829], "mean_distance_from_B_to_its_3_nearest_N_Å": [1.551, 1.558, 1.565, 1.572, 1.579], "mean_distance_from_Y_to_its_4_nearest_N_Å": [2.173, 2.189, 2.206, 2.221, 2.236]}, "(+1/0)_above_the_valence_band_eV": [0.937, 1.002, 0.89, 0.777, 0.673], "(0/-1)_above_the_valence_band_eV": [5.963, 5.665, 5.487, 5.331, 5.192], "notes": ["At +2%, (0/-1) lies in the conduction band, so the charge -1 isn't stable in the gap there, though the supercell holds it."]}, "uniaxial_stress_along_[1 0 0]_unless_another_is_named": {"strain_%": [-1.0, 0.0, 1.0], "stress_GPa": [-3.53, 0.0, 3.35], "volume_change_per_unit_strain": 0.51, "band_gap_eV": [5.698, 5.623, 5.544], "charge_+1": {"direction": ["[1 1 0]", null, "[1 0 0]"], "change_in_formation_energy_meV": [-42, 0, -97], "the_same_at_the_conduction_band_meV": [34, 0, -176], "mean_distance_from_B_to_its_3_nearest_N_Å": [1.498, 1.502, 1.503], "mean_distance_from_Y_to_its_4_nearest_N_Å": [2.178, 2.181, 2.186]}, "charge_0": {"direction": ["[1 1 0]", null, "[1 0 0]"], "change_in_formation_energy_meV": [-13, 0, -143], "mean_distance_from_B_to_its_3_nearest_N_Å": [1.514, 1.519, 1.516], "mean_distance_from_Y_to_its_4_nearest_N_Å": [2.195, 2.198, 2.205]}, "charge_-1": {"direction": ["[1 1 0]", null, "[1 0 0]"], "change_in_formation_energy_meV": [23, 0, -212], "mean_distance_from_B_to_its_3_nearest_N_Å": [1.559, 1.565, 1.566], "mean_distance_from_Y_to_its_4_nearest_N_Å": [2.202, 2.206, 2.212]}, "(+1/0)_above_the_valence_band_eV": [0.918, 0.89, 0.844], "(0/-1)_above_the_valence_band_eV": [5.523, 5.487, 5.418]}}, "run_times": ["HSE06 relaxation and search for lower states of the perfect supercell, in the DFT code (300 atoms): 30 s on one H100.", "HSE06 relaxation and search for lower states, in the DFT code, 4 runs (300 atoms): 32 to 39 s each on one H100.", "HSE06 relaxations and searches for lower states under strain of the perfect supercell, in the DFT code, 4 runs (300 atoms): 50 to 97 s each on one H200.", "HSE06 relaxations and searches for lower states under strain, in the DFT code, 3 runs (300 atoms): 183 to 220 s each on one H100.", "DD-r²SCAN relaxation and search for lower states of the perfect supercell, in the DFT code (300 atoms): 43 s on one H200.", "DD-r²SCAN relaxation and search for lower states, in the DFT code, 3 runs (300 atoms): 44 to 49 s each on one H100.", "r²SCAN relaxation and search for lower states of the perfect supercell, in the DFT code (300 atoms): 66 s on 16 vCPUs (AMD EPYC).", "r²SCAN relaxation and search for lower states, in the DFT code, 3 runs (300 atoms): 194 to 370 s each on 16 vCPUs (AMD EPYC 9755, Intel Xeon)."]}